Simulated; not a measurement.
{"series": "Pairs of Mg on a site of Hf with a defect on a site of Hf in polar orthorhombic HfO2, at the charge 0", "what_changes": "the partner", "about": "These values are gathered from the members' own records, and the series may have further members that aren't given here. A pair of members is compared in the methods that have both. The methods disagree on it if two put it in opposite orders, each by more than any stated margin, and it's otherwise too close to tell if one is within that margin. Signs are counted likewise. A percentage is null where the mean size is within the margin. Agreement between methods doesn't show that they're right.", "quantities": [{"quantity": "the relaxation volume, in Å³", "methods_and_checks": ["Plane-wave PAW DFT, from supercells' stresses, with each method on its own lattice. Against measurements, and as a share of their mean size, HSE06 missed the volumes of 12 dopants in Si, Ge, GaAs and diamond by 20% on average, the pressure shifts of 16 levels in Si, Ge, GaAs and InP by 19%, and the traceless dipoles of 6 defects in Si and diamond by 26%, with every clear sign right. Most of those levels' shifts are largely the band's own. No other host was checked, and so no oxide or nitride."], "members": [{"member": "La on a site of Hf", "HSE06": 13.0, "DD-r²SCAN": 12.9, "r²SCAN": 12.9}, {"member": "Y on a site of Hf", "HSE06": 7.7, "DD-r²SCAN": 7.6, "r²SCAN": 7.6}, {"member": "Zr on a site of Hf", "HSE06": 3.0, "DD-r²SCAN": 3.0, "r²SCAN": 3.2}], "agreement": {"margin": 0.7, "all methods": {"on_each_member's_sign": {"agree": 3, "disagree": 0}, "on_each_pair's_order": {"agree": 3, "disagree": 0}}, "DD-r²SCAN against HSE06": {"on_each_member's_sign": {"agree": 3, "disagree": 0}, "on_each_pair's_order": {"agree": 3, "disagree": 0}, "mean_difference": -0.0667, "mean_absolute_difference_as_percent_of_the_mean_size": 0.8, "mean_absolute_difference_in_changes_between_members_as_percent_of_their_mean_size": 1.0}, "r²SCAN against HSE06": {"on_each_member's_sign": {"agree": 3, "disagree": 0}, "on_each_pair's_order": {"agree": 3, "disagree": 0}, "mean_difference": 0.0, "mean_absolute_difference_as_percent_of_the_mean_size": 1.7, "mean_absolute_difference_in_changes_between_members_as_percent_of_their_mean_size": 3.0}}}]}